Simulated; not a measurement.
{"series": "Adsorption of the hydrides of C, N, O and F on fluorinated rutile TiO₂(110), with 5.2 terminal F and 5.2 bridging F per nm²", "what_changes": "the element", "about": "These values are gathered from the members' own records, and the series may have further members that aren't given here. A pair of members is compared in the methods that have both. The methods disagree on it if two put it in opposite orders, each by more than any stated margin, and it's otherwise too close to tell if one is within that margin. Signs are counted likewise. A percentage is null where the mean size is within the margin. Agreement between methods doesn't show that they're right.", "quantities": [{"quantity": "adsorption energy, in eV", "methods_and_checks": ["Plane-wave PAW DFT, with one adsorbate in a periodic slab's cell. A learned potential proposed the poses, r²SCAN+rVV10 relaxed the best, and the other functionals took its lowest structure, which they relaxed again on metals and left as it was elsewhere, so another form may be lower in them. Each value is for the lowest structure found in which the adsorbate stays whole, counted from the clean slab and the free adsorbate, and is negative for binding. A member that reacted in every start, or in effect in its lowest structure, is missing. Reactions weren't searched for and no barrier was calculated, so a member with no remark on a lower product may be only metastable too. Members can also differ in their cell, as each one's coverage shows, and unlike surfaces in their slab's thickness and in how fully they're ended."], "members": [{"member": "CH4", "note": "0.9 per nm²; no bond to the surface; counted from a metastable form of the clean slab; its class is unchecked against measurements", "r²SCAN+rVV10": -0.13, "rev-vdW-DF2": -0.11, "RPBE-D3": -0.15, "HSE06-D3": -0.17, "ωB97M-V": -0.14}, {"member": "NH3", "note": "0.9 per nm²; N bonded to the surface's Ti at 2.23 Å, hydrogen-bonded; counted from a metastable form of the clean slab; its class is unchecked against measurements", "r²SCAN+rVV10": -0.88, "rev-vdW-DF2": -0.74, "RPBE-D3": -0.65, "HSE06-D3": -0.82, "ωB97M-V": -0.82}, {"member": "H2O", "note": "0.9 per nm²; O bonded to the surface's Ti at 2.19 Å, hydrogen-bonded; counted from a metastable form of the clean slab; its class is unchecked against measurements", "r²SCAN+rVV10": -0.57, "rev-vdW-DF2": -0.4, "RPBE-D3": -0.23, "HSE06-D3": -0.43, "ωB97M-V": -0.48}, {"member": "HF", "note": "0.9 per nm²; hydrogen-bonded; counted from a metastable form of the clean slab; its class is unchecked against measurements", "r²SCAN+rVV10": -0.3, "rev-vdW-DF2": -0.2, "RPBE-D3": -0.17, "HSE06-D3": -0.24, "ωB97M-V": -0.25}], "agreement": {"margin": 0.05, "all methods": {"on_each_member's_sign": {"agree": 4, "disagree": 0}, "on_each_pair's_order": {"agree": 5, "disagree": 0, "too_close_to_tell": 1}}, "rev-vdW-DF2 against r²SCAN+rVV10": {"on_each_member's_sign": {"agree": 4, "disagree": 0}, "on_each_pair's_order": {"agree": 6, "disagree": 0}, "mean_difference": 0.107, "mean_absolute_difference_as_percent_of_the_mean_size": 22.9, "mean_absolute_difference_in_changes_between_members_as_percent_of_their_mean_size": 19.4}, "RPBE-D3 against r²SCAN+rVV10": {"on_each_member's_sign": {"agree": 4, "disagree": 0}, "on_each_pair's_order": {"agree": 5, "disagree": 0, "too_close_to_tell": 1}, "mean_difference": 0.17, "mean_absolute_difference_as_percent_of_the_mean_size": 38.3, "mean_absolute_difference_in_changes_between_members_as_percent_of_their_mean_size": 46.8}, "HSE06-D3 against r²SCAN+rVV10": {"on_each_member's_sign": {"agree": 4, "disagree": 0}, "on_each_pair's_order": {"agree": 6, "disagree": 0}, "mean_difference": 0.055, "mean_absolute_difference_as_percent_of_the_mean_size": 16.0, "mean_absolute_difference_in_changes_between_members_as_percent_of_their_mean_size": 21.4}, "ωB97M-V against r²SCAN+rVV10": {"on_each_member's_sign": {"agree": 4, "disagree": 0}, "on_each_pair's_order": {"agree": 6, "disagree": 0}, "mean_difference": 0.0475, "mean_absolute_difference_as_percent_of_the_mean_size": 11.2, "mean_absolute_difference_in_changes_between_members_as_percent_of_their_mean_size": 12.3}}}]}